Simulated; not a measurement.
{"formula": "Fr2CaCl4", "space_group": "I4/mmm", "property": "relaxed structure and formation energy", "method": {"name": "r²SCAN+rVV10", "program": "dft", "known_error": "On compounds with a large volume per atom in our tests, it missed measured formation enthalpies by 0.06 eV per atom and volumes by 1.7% on average."}, "notes": ["A learned potential took the relaxation's first steps, and DFT finished it. No distortion of lower symmetry was looked for, except any that an order of spins or orbitals brings, so the crystal may be unstable against one.", "The values with spin–orbit coupling rest on a further run, with no atom moved. All the others leave it out.", "The hull is built from a list of measured and predicted phases of these elements, in the same method. Most of those were relaxed by a learned potential and then loosely by DFT, which in a few left the potential's cell as it was.", "A label such as Cl1 counts that element's sites, in the structure's order.", "The formation energy is relative to bcc Fr (a calculated form, as the solid has never been made), fcc Ca and Cl₂ molecules.", "Our list of phases has no other structure of this formula, so none was compared.", "Nearly all the compounds of Fr from which the hull is built are copies of like elements' compounds, so a missing competing phase is likelier than usual.", "Francium has no stable isotope, so this crystal is radioactive.", "The gap of a halide in r²SCAN+rVV10 is typically 25 to 35% too narrow, by our tests."], "structure": {"cell": {"a": 5.355, "c": 17.477}, "sites": [["Fr", "4e", 0, 0, 0.3557], ["Ca", "2a", 0, 0, 0], ["Cl", "4c", 0, 0.5, 0], ["Cl", "4e", 0, 0, 0.1557]], "relaxed_in": "r²SCAN+rVV10", "before_relaxation": {"source": "a guess, made by putting other elements into another crystal's structure, with its cell estimated from like compounds, by learned potentials and a fit to DFT's volumes", "space_group": "I4/mmm", "cell": {"a": 5.454, "c": 17.605}, "sites": [["Fr", "4e", 0, 0, 0.3573], ["Ca", "2a", 0, 0, 0], ["Cl", "4c", 0, 0.5, 0], ["Cl", "4e", 0, 0, 0.1572]]}}, "values": {"formation_energy_eV_per_atom": -2.549, "energy_above_hull_meV_per_atom": 8, "band_gap_eV": 5.39, "gap_is_direct": false, "least_direct_gap_eV": 5.47, "density_g_per_cm3": 4.16, "volume_Å3_per_atom": 35.8, "magnetic_order": "none", "formation_energy_with_spin_orbit_eV_per_atom": -2.548, "band_gap_with_spin_orbit_eV": 5.34, "least_direct_gap_with_spin_orbit_eV": 5.38, "dimensions_of_bonding": 3, "is_polar": false, "nearest_neighbours_Å": {"Ca–Cl": 2.68, "Fr–Cl": 3.5}, "neighbours": {"Fr": "9 Cl (1 at 3.50, 4 at 3.68 and 4 at 3.79 Å)", "Ca": "6 Cl (4 at 2.68 and 2 at 2.72 Å) [CaCl₆ octahedron]", "Cl1": "2 Ca at 2.68 Å (180° apart) and 4 Fr at 3.68 Å", "Cl2": "1 Ca at 2.72 Å and 5 Fr (1 at 3.50 and 4 at 3.79 Å)"}, "lowest_mixture_of_other_formulas": [{"formula": "FrCaCl3", "space_group": "Pm-3m", "share_of_atoms": 0.714, "formation_energy_eV_per_atom": -2.673, "structure_is_by_analogy": true}, {"formula": "FrCl", "space_group": "Pm-3m", "share_of_atoms": 0.286, "formation_energy_eV_per_atom": -2.266, "structure_is_by_analogy": true}], "energy_above_that_mixture_meV_per_atom": 8}, "notes_on_the_results": {"notes": ["Through its 6 Cl, Ca shares corners with 4 Ca (Ca–Cl–Ca 180°). That count leaves out Fr.", "The relaxed crystal is itself among the listed phases, one built by analogy with a form of Cs₂CaCl₄.", "No moments survive from a start with parallel spins.", "The band gap is indirect, from a point near k = (0.27, 0, 0) to Γ. The least direct gap lies at Γ. Here k is in the reciprocal axes of the conventional cell."]}, "run_times": {"relaxation_and_ground_state": ["The learned potential PET-MAD, first guess at the structure, which DFT may not use (7 atoms): 10 s on 4 vCPUs (Intel Xeon).", "r²SCAN+rVV10 single point, 2 runs (7 atoms): 27 s (32 k-points) and 56 s (36 k-points, spin-polarised) on 4 vCPUs (Intel Xeon).", "r²SCAN+rVV10 relaxation (7 atoms, 36 k-points, 6 steps): 80 s on 4 vCPUs (Intel Xeon).", "r²SCAN+rVV10 relaxation (7 atoms, 147 k-points, 2 steps): 11 s on 16 vCPUs (Intel Xeon).", "r²SCAN+rVV10 single point with band energies, 3 runs (7 atoms, 36 k-points): from 19 s (bands at 21 k-points) to 25 s (bands at 10 k-points) on 4 vCPUs (Intel Xeon), summing to 68 s.", "r²SCAN+rVV10+SOC single point with band energies (7 atoms, 32 k-points, bands at 10 k-points): 11 s on 16 vCPUs (AMD EPYC).", "Together these used 22 vCPU-minutes."]}}